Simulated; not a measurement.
{"property": "migration barrier, by several methods", "host": "Ge", "host_structure": "diamond-cubic", "defect": "interstitial Al", "charge": 1, "unpaired_electrons": 0, "definition": "The highest point of the lowest path that was found on which the guest can travel without end in at least one direction, counted from the defect's lowest form (a form is a relaxed local minimum), at a fixed charge and spin. As for diffusion in equilibrium, the path needn't pass through that form, though a guest that starts there has to get out of it first. The guest may take a host atom's site while that atom stays beside it (within 3.3 Å for the lowest form, unless the path has a lower one, and about 4.7 Å on the way, or 0.3 Å more in the larger cell). It leaves out the energy to form the defect, and any trapping at others. That path is r²SCAN's, for travel in all three dimensions. A rough first look in r²SCAN tried the charges +3 and +1. This one was taken as the lowest of those over part of the gap. It needn't be the stable one at a given Fermi level.", "in_every_method": "The structures are r²SCAN's, in fixed supercells on the host's r²SCAN lattice, and the other methods' values are at those. A method shares the doubts of those that it builds on. There is no zero-point, thermal or spin–orbit term, and the two functionals have no added dispersion term. The values are for supercells with no spin polarisation, and a state with opposite moments on two parts of the defect can be lower. A charged cell has a uniform background, and no correction, which would nearly cancel in a barrier.", "check_against_measurements": "The measured barriers were of guests and vacancies, mostly in silicon, all under 2.1 eV, and none of a halogen. RPA+ and CCSD(T) came no nearer than r²SCAN. The search can miss a lower form or path, which no later method would mend, and a measured barrier can include trapping or be along a harder direction.", "methods": [{"method": "r²SCAN", "program": "dft", "how": "Plane-wave PAW DFT, on the host's r²SCAN lattice, with the supercell fixed and all atoms free. Forms were relaxed from many starts and joined by climbing-image elastic bands, in r²SCAN at 420 eV, in 64 sites with 2×2×2 k-points. The search then went on from its low forms and hops in 216 sites with one mean-value k-point. In all it took 140 relaxations and 82 bands in r²SCAN. r²SCAN's barrier is from single points on the deciding structures, at 520 eV with 2×2×2 k-points. Those runs were made earlier, and aren't among the times below.", "known_error": "It missed 20 measured barriers in covalent semiconductors by 0.11 eV on average (at worst 0.75 too low).", "barrier_eV": 1.08}, {"method": "HSE06", "program": "dft", "how": "r²SCAN's value, plus the change from r²SCAN to HSE06 in self-consistent single points, in 64 sites at 520 eV with 2×2×2 k-points.", "known_error": "It missed 20 measured barriers in covalent semiconductors by 0.14 eV on average (at worst 0.76 too low).", "barrier_eV": 1.21}, {"method": "RPA+ on r²SCAN's orbitals", "program": "dft", "how": "r²SCAN's value, plus the change from r²SCAN to exact exchange with random-phase correlation and a local short-range correction, evaluated once on r²SCAN's orbitals. That is for the whole cell of 64 sites at 500 eV, without the cores' correlation, at the one k-point (½, ½, ½).", "known_error": "It missed 19 measured barriers in covalent semiconductors by 0.11 eV on average (at worst 0.78 too low). Another k-point moved its change by up to 0.24 eV in a test with a small gap, and by 0.03 or less in four others.", "doubts": ["Some of these results are doubtful; see the notes after them."], "barrier_eV": 1.02, "each_run_with_its_scf": ["32.3 minutes on 32 vCPUs, with 25 GiB", "41.5 minutes on 32 vCPUs, with 25 GiB"], "notes_on_the_results": {"doubts": ["r²SCAN's gap at that k-point is only 0.31 eV in one structure, and the RPA is unsure at small gaps."]}}, {"method": "RPA+ on HSE06's orbitals", "program": "dft", "how": "HSE06's value, plus the change from HSE06 to exact exchange with random-phase correlation and a local short-range correction, evaluated once on HSE06's orbitals. That is for the whole cell of 64 sites at 500 eV, without the cores' correlation, at the one k-point (½, ½, 0).", "known_error": "It missed 20 measured barriers in covalent semiconductors by 0.11 eV on average (at worst 0.77 too low). Other k-points moved its change by up to 0.05 eV in five hops in Si and Ge.", "doubts": ["Some of these results are doubtful; see the notes after them."], "barrier_eV": 1.11, "each_run_with_its_scf": ["43.7 minutes on 32 vCPUs, with 33 GiB", "41.4 minutes on 32 vCPUs, with 33 GiB"], "notes_on_the_results": {"doubts": ["HSE06's gap at that k-point is only 0.41 eV in one structure, and the RPA is unsure at small gaps.", "The program warned of gap_may_close, as given below."]}}, {"method": "CCSD(T) embedded in RPA+", "program": "dft", "how": "The value in RPA+ on HSE06's orbitals, plus the change when coupled cluster with singles, doubles and perturbative triples replaces it for a region around the defect, in the same cell and at the same k-point. It keeps about 8 to 11 virtual natural orbitals for each occupied one, with an MP2 correction for more. The rest of the crystal stays in RPA+.", "known_error": "It missed 20 measured barriers in covalent semiconductors by 0.11 eV on average (at worst 0.73 too low). A larger region or more virtual orbitals moved it by up to 0.03 eV in five simple closed-shell hops.", "why_null": "It wasn't run, since a region of whole shells, with all the nearest neighbours of the atoms that change, would have over about 48 occupied orbitals, the limit that was set for these machines' memory.", "barrier_eV": null}], "warnings_in_those_runs": {"gap_may_close": "In an SCF for embedding: The band gap may be spurious or overestimated because this calculation uses exact exchange with too few k-points."}, "structures": {"about": "r²SCAN's places in the smaller cell, in Å, of the atoms near the change, at the minimum and then at the saddle, where like atoms are paired by nearness. The saddle needn't lie beside the minimum, so the arrows needn't show a single hop, and an atom's periodic image may be nearer to the guest than the place that is shown.", "unit_cell_ang": [[5.675, 0.0, 0.0], [0.0, 5.675, 0.0], [0.0, 0.0, 5.675]], "supercell_ang": [[0.0, -11.35, 0.0], [-11.35, 0.0, 0.0], [0.0, 0.0, -11.35]], "atoms": ["Al 0.00 0.00 0.00 → 0.71 -0.70 -0.71", "Ge -1.49 -1.48 -1.49 → -1.57 -1.48 -1.48", "Ge 1.49 1.49 -1.49 → 1.48 1.58 -1.48", "Ge 1.49 -1.48 1.49 → 1.48 -1.48 1.57", "Ge 0.00 0.01 -2.89 → -0.07 0.07 -2.99", "Ge 0.00 -2.88 0.00 → -0.07 -2.98 0.07", "Ge 2.89 0.01 0.00 → 2.99 0.07 0.07", "Ge -1.49 1.50 1.49 → -1.41 1.41 1.41", "Ge -2.89 0.01 0.00 → -2.86 0.01 0.01", "Ge 0.00 0.01 2.89 → -0.01 0.01 2.86", "Ge 0.00 2.89 0.00 → -0.01 2.86 0.01"]}, "run_times": ["r²SCAN single point, in the DFT code, 2 runs (65 atoms): 36 s each on 16 vCPUs (AMD EPYC).", "HSE06 single point, in the DFT code, 2 runs (65 atoms): 174 to 213 s each on 16 vCPUs (AMD EPYC).", "RPA+ single point on r²SCAN's orbitals, in the DFT code, 4 runs (65 atoms): 1,939 to 2,489 s each on 32 vCPUs (AMD EPYC).", "RPA+ single point on HSE06's orbitals, in the DFT code, 2 runs (65 atoms): 2,486 to 2,622 s each on 32 vCPUs (AMD EPYC)."]}